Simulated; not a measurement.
{"film": "amorphous In–Ga oxide (In:Ga = 2:1)", "defect": "one H in an oxygen vacancy", "series": "Single H atoms in oxygen vacancies in amorphous In–Ga oxide (In:Ga = 2:1), from site to site", "method": "Plane-wave PAW DFT in our DFT code, at the one k-point (¼, ¼, ¼) and at the film's own fixed lattice. r²SCAN found the structures, with the middle of a smooth cutoff at 330 eV in the searches and then at 540 eV. HSE06, DD-PBE0 and HISS are single points at those structures, at 510 eV. DD-PBE0 has 1/ε∞ = 0.259 of exact exchange, by the film's calculated ε∞, and HISS is a double range-separated hybrid. An even number of electrons was relaxed without spin, and then tested for a lower magnetic state in r²SCAN, but in the hybrids only at saddles with a narrow gap. \"HSE06, relaxed\" is no single point, but has each structure converged again in HSE06. At each charge DFT relaxed starting structures about the site, and for a full shell that stayed there a learned potential proposed more. The lowest form at the site was taken, which needn't be the lowest in the cell. Where hops were searched, it then settled, step by step, into any lower minimum that it reaches with its electrons kept, either over less than 0.2 eV or, if that minimum is no hop away, by a way no higher than its lowest hop. Values are for the settled form unless they say otherwise. Only forms with the H on metal were searched, and a hydroxyl beside trapped electrons may lie lower. Further electrons count as the defect's if a metal within 4.2 Å of the H has a good share of them, so their trap may be a new bond beside it. Some starts at −1 moved metals or an O by 1 to 3 Å to make room for one, and how fast such a form arises is unknown. The learned potential followed up only the first round of those starts, and only where that gave a new or lower form. A hop moves an O or H by over 1.5 Å to another site, or changes what an H is bonded to. It keeps any trapped electrons at every minimum and saddle on its way, and in r²SCAN has a barrier back of at least 0.15 eV. Its barrier is r²SCAN's highest saddle over the start, with no zero-point energy or correction for images. Where it has several, those within 0.1 eV of that one were tested too, and some lower ones, as where its prefactor is large. Its rate adds the waiting time over any of them that lengthens the wait by a quarter or more in some method. An untested one may still be the slowest. A rate is along that one way, and counts no time in any minimum but the start. A hop's end may fall further. A single hop may be undone, so these aren't the activation energies of diffusion. Climbing-image nudged elastic bands (NEBs) ran towards the likeliest neighbouring minima. A saddle was sought at each hump, and any that converged was relaxed down both sides, until saddles, or NEBs with no hump, joined the two ends, or a few rounds had run. The lowest hops found are given, with each sort of end in turn. Rates are from harmonic transition-state theory with quantum modes and no thermal expansion, times Skodje and Truhlar's tunnelling factor for a parabolic barrier. A prefactor is one saddle's rate divided by exp(−barrier/kT), so it includes the zero-point energy, which the barrier leaves out. Every method's rate has r²SCAN's prefactor, in which any other mode within 15 cm⁻¹ of zero counts as 15. The modes are the whole cell's, at the lower cutoff. Structures and charges are r²SCAN's. In, Ga and Zn count as bonded to O within 2.65, 2.35 and 2.5 Å, and to H within 2.45, 2.2 and 2.25. A bond to O is broken or made if it passes that by 0.15 Å on both sides. Coordinates are in Å from the O, the vacant site, the H or the middle of two H.", "film's_making": "The film is modelled by 8 cubic, periodic and stoichiometric cells of 180 atoms, with no surface and no hydrogen of their own. A learned potential cooled each from a melt, at 10 K/ps from 1,900 to 700 K, at no pressure. r²SCAN relaxed the cells to zero pressure, though a cube keeps a shear stress of about 1 GPa, and aged them: it put a vacancy (neutral, and +2) or a proton at each O, or a hydride beside each metal atom, relaxed, undid that and relaxed again, and kept any form that was over 0.04 eV lower with no O–O or metal–metal bond. A wider search can still find lower ones. A sputtered or ALD film isn't made so, and its structure may differ.", "known_errors": "At 34 sites r²SCAN's search was repeated with twice the effort and another seed. Of their 50 lowest barriers, 37 stayed within 0.05 eV. The rest moved by a median of 24%, and three several-fold, mostly as the defect began in another form. At the full cutoff and with opposite finite differences, 12 hops' r²SCAN prefactors moved by 0.08 of a decade (root mean square; 20%), but the harmonic approximation itself wasn't tested. Converged again in cells eight times as large, in r²SCAN at the lower cutoff, 61 barriers moved by 0.10 eV (root mean square; 12% of their mean), and most where the defect rearranges the film widely. Nine more had saddles whose filled level lay over r²SCAN's conduction edge or within 0.3 eV of it, and at least four of those ionised. Even with their electrons kept at the defect, the nine fell by 25% on average (17% in HSE06 at those structures), and two by over 75%. At the same structures, 31 r²SCAN barriers differed in VASP by 0.05 eV (root mean square; 6%). Against the RPA at the same structures, 36 barriers of defects with H were on average 12% lower in r²SCAN, and 7 to 8% in HSE06 and DD-PBE0, while HISS's scattered by 12%. For 24 of bare vacancies, the root mean square difference was 5% in HSE06 and DD-PBE0, 10% in r²SCAN and 14% in HISS.", "lab_check": "We found no measured barrier or rate that is known to be this defect's, so these values are unchecked. Models of films' anneals and transistors' drift that were built on like calculations have missed their tests against measurements.", "cell": {"atoms": "In48 Ga24 O108", "side_Å": 13.19, "film's_density_g/cm³": 6.44}, "site": "cell 3, site 81 (In2Ga2), an O that was chosen at random, apart from its cell's others", "charges": [{"charge": "+1", "start": {"vacant_O_site_in_the_perfect_film": {"its_metals_(and_how_many_O_each_has)": "Ga at 1.87 Å (4 O), Ga at 1.89 Å (4 O), In at 2.41 Å (5 O), In at 2.47 Å (6 O)", "Bader_charge_e": -1.32, "electron's_potential_energy_over_the_mean_at_O_eV": -0.8}, "hydrogen_is": "H on metal", "hydrogen": [{"nearest_O_Å": 2.701, "its_metals": "Ga at 1.55 Å (3 O)", "Bader_charge_e": -0.4}]}, "search": "73 relaxations at neighbouring places, 47 NEBs and 47 saddles", "hops": [{"hop": "from H on metal to a hydroxyl", "saddles_on_the_way": 2, "H_moves_Å": [2.38], "film's_change": {"furthest_move": "Ga by 1.04 Å", "move_over_0.5_Å": "1 Ga and 1 O", "bonds_broken": "1 Ga–O", "bonds_made": "1 In–O"}, "saddle": {"its_unstable_mode_moves_most": "H", "hydrogen": [{"nearest_O_Å": 1.542, "its_metals": "Ga at 1.95 Å (3 O)", "Bader_charge_e": -0.03}], "atoms_within_3.5_Å_of_the_moving_H_xyz": "H 0.00 0.00 0.00; O 1.33 -0.20 -0.75; Ga 0.14 0.31 1.92; Ga -2.19 0.28 0.37; O 0.59 -2.19 1.08; In 1.72 1.83 -0.63; O 1.98 0.14 2.00; O 0.00 2.31 -1.84; O -2.52 0.64 -1.43; In 2.67 -1.40 0.73; O -0.42 -0.43 -3.04; O 0.05 2.11 2.41; In -0.16 -3.20 -0.50; O -0.72 -0.79 3.14; In 1.66 -0.76 -2.95; Ga -1.29 1.45 -2.91", "imaginary_wavenumber_cm⁻¹": 1346}, "end": {"hydrogen_is": "a hydroxyl", "hydrogen": [{"nearest_O_Å": 0.975, "next_O_Å": 2.1, "between_those_O_Å": 2.74, "nearest_O's_metals": "In at 2.18 Å (6 O), In at 2.24 Å (5 O), In at 2.37 Å (6 O)", "Bader_charge_e": 0.58}], "trapped_electrons": {"of_the_highest_filled_level": "Ga with 3 O has 20% (and gains 0.62 e), Ga with 3 O has 17% (and gains 0.58 e)", "closest_of_those_metals": "Ga–Ga at 2.52 Å, against 3.21 in the perfect film"}}, "end_over_the_start_eV": {"r²SCAN": -0.36, "HSE06": -0.33, "DD-PBE0": -0.32, "HISS": -0.15, "HSE06, relaxed": -0.33}, "barrier_eV": {"r²SCAN": 1.46, "HSE06": 1.63, "DD-PBE0": 1.66, "HISS": 2.02, "HSE06, relaxed": 1.63}, "barrier's_range_across_methods": {"eV": 0.56, "percent_of_their_mean": 33}, "zero-point_change_eV": -0.14, "rates": {"100 °C": {"prefactor_THz": 4900.0, "log10_of_the_rate_per_second": {"r²SCAN": -4.0, "HSE06": -6.3, "DD-PBE0": -6.7, "HISS": -11.6, "HSE06, relaxed": -6.3}, "range_in_decades": 7.6, "H's_rate_over_D's": 5.3}, "250 °C": {"prefactor_THz": 880.0, "log10_of_the_rate_per_second": {"r²SCAN": 0.9, "HSE06": -0.7, "DD-PBE0": -1.0, "HISS": -4.5, "HSE06, relaxed": -0.8}, "range_in_decades": 5.4, "H's_rate_over_D's": 2.5}, "400 °C": {"prefactor_THz": 470.0, "log10_of_the_rate_per_second": {"r²SCAN": 3.7, "HSE06": 2.5, "DD-PBE0": 2.2, "HISS": -0.5, "HSE06, relaxed": 2.5}, "range_in_decades": 4.2, "H's_rate_over_D's": 2.0}}}, {"hop": "from H on metal to a hydroxyl", "saddles_on_the_way": 2, "H_moves_Å": [2.21], "film's_change": {"furthest_move": "Ga by 1.43 Å", "move_over_0.5_Å": "1 Ga and 3 O", "bonds_broken": "2 In–O and 2 Ga–O", "bonds_made": "3 In–O and 2 Ga–O"}, "saddle": {"its_unstable_mode_moves_most": "H", "hydrogen": [{"nearest_O_Å": 1.362, "next_O_Å": 2.5, "between_those_O_Å": 3.17, "nearest_O's_metals": "Ga at 1.87 Å (4 O), In at 2.21 Å (6 O)", "its_metals": "Ga at 1.70 Å (3 O), Ga at 1.97 Å (4 O)", "Bader_charge_e": 0.01}], "atoms_within_3.5_Å_of_the_moving_H_xyz": "H 0.00 0.00 0.00; O 0.99 0.71 0.60; Ga -1.54 -0.67 -0.27; Ga 1.18 -1.06 1.17; O -2.13 0.64 1.14; In 2.36 0.84 -1.13; O -1.79 -0.33 -2.15; Ga -0.84 1.84 2.06; O 0.80 1.36 -2.53; O 0.22 -1.81 2.58; O -0.77 3.01 0.63; O 1.26 -2.94 0.45; O 2.59 -1.21 -1.50; O -2.79 -2.03 0.01; O 2.98 -1.03 1.46", "imaginary_wavenumber_cm⁻¹": 1153}, "end": {"hydrogen_is": "a hydroxyl", "hydrogen": [{"nearest_O_Å": 0.973, "next_O_Å": 2.25, "between_those_O_Å": 2.88, "nearest_O's_metals": "In at 2.26 Å (6 O), In at 2.27 Å (7 O)", "Bader_charge_e": 0.57}], "trapped_electrons": {"of_the_highest_filled_level": "Ga with 3 O has 18% (and gains 0.57 e), Ga with 3 O has 18% (and gains 0.60 e)", "closest_of_those_metals": "Ga–Ga at 2.47 Å, against 3.21 in the perfect film"}}, "end_over_the_start_eV": {"r²SCAN": 0.17, "HSE06": 0.21, "DD-PBE0": 0.23, "HISS": 0.49}, "barrier_eV": {"r²SCAN": 1.59, "HSE06": 1.73, "DD-PBE0": 1.77, "HISS": 2.13, "HSE06, relaxed": 1.72}, "barrier's_range_across_methods": {"eV": 0.54, "percent_of_their_mean": 30}, "zero-point_change_eV": -0.14, "rates": {"100 °C": {"prefactor_THz": 4600.0, "log10_of_the_rate_per_second": {"r²SCAN": -5.8, "HSE06": -7.6, "DD-PBE0": -8.2, "HISS": -13.1, "HSE06, relaxed": -7.6}, "range_in_decades": 7.3, "H's_rate_over_D's": 3.2}, "250 °C": {"prefactor_THz": 1300.0, "log10_of_the_rate_per_second": {"r²SCAN": -0.2, "HSE06": -1.5, "DD-PBE0": -1.9, "HISS": -5.4, "HSE06, relaxed": -1.5}, "range_in_decades": 5.2, "H's_rate_over_D's": 2.1}, "400 °C": {"prefactor_THz": 770.0, "log10_of_the_rate_per_second": {"r²SCAN": 3.0, "HSE06": 2.0, "DD-PBE0": 1.7, "HISS": -1.1, "HSE06, relaxed": 2.0}, "range_in_decades": 4.1, "H's_rate_over_D's": 1.8}}, "notes": ["At the end, relaxing in HSE06 led to another structure, with a move of 0.8 Å, so that has no value."]}, {"hop": "H moves among the metals", "saddles_on_the_way": 2, "H_moves_Å": [3.92], "film's_change": {"furthest_move": "Ga by 0.84 Å", "move_over_0.5_Å": "1 Ga and 1 O", "bonds_broken": "2 Ga–O"}, "saddle": {"its_unstable_mode_moves_most": "H", "hydrogen": [{"nearest_O_Å": 2.041, "its_metals": "Ga at 1.53 Å (3 O)", "Bader_charge_e": -0.26}], "atoms_within_3.5_Å_of_the_moving_H_xyz": "H 0.00 0.00 0.00; Ga 0.10 -1.44 0.51; O -1.11 1.66 -0.44; O 0.57 -1.92 -1.37; O 0.00 -0.65 2.37; Ga -1.14 1.20 -2.25; O 1.35 1.90 1.72; In 0.34 3.03 0.21; Ga -1.73 -0.13 2.53; Ga -1.25 -2.03 -1.97; O 0.54 0.97 -2.91; O -0.62 -3.06 0.96; Ga 1.65 -0.72 -2.77; O 2.88 0.12 -1.65; O -2.67 -1.80 -0.88; Ga 1.22 0.62 3.07; O -1.82 -0.47 -2.91", "imaginary_wavenumber_cm⁻¹": 272}, "end": {"hydrogen_is": "H on metal", "hydrogen": [{"nearest_O_Å": 2.324, "its_metals": "Ga at 1.62 Å (3 O), Ga at 1.94 Å (4 O)", "Bader_charge_e": -0.45}]}, "end_over_the_start_eV": {"r²SCAN": 1.93, "HSE06": 1.85, "DD-PBE0": 1.85, "HISS": 1.8, "HSE06, relaxed": 1.85}, "barrier_eV": {"r²SCAN": 2.48, "HSE06": 2.47, "DD-PBE0": 2.47, "HISS": 2.49, "HSE06, relaxed": 2.47}, "barrier's_range_across_methods": {"eV": 0.03, "percent_of_their_mean": 1}, "zero-point_change_eV": 0.02, "rates": {"100 °C": {"prefactor_THz": 2.5, "log10_of_the_rate_per_second": {"r²SCAN": -21.1, "HSE06": -21.0, "DD-PBE0": -21.0, "HISS": -21.3, "HSE06, relaxed": -20.9}, "range_in_decades": 0.3, "H's_rate_over_D's": 1.2}, "250 °C": {"prefactor_THz": 2.9, "log10_of_the_rate_per_second": {"r²SCAN": -11.4, "HSE06": -11.3, "DD-PBE0": -11.3, "HISS": -11.5, "HSE06, relaxed": -11.3}, "range_in_decades": 0.2, "H's_rate_over_D's": 1.2}, "400 °C": {"prefactor_THz": 3.2, "log10_of_the_rate_per_second": {"r²SCAN": -6.1, "HSE06": -6.0, "DD-PBE0": -6.0, "HISS": -6.2, "HSE06, relaxed": -6.0}, "range_in_decades": 0.2, "H's_rate_over_D's": 1.3}}}], "notes": ["The search also has a saddle that r²SCAN converged from a structure to which HSE06 had carried a higher one."]}], "note_on_the_runs": "A run of rough relaxations has up to four, with the time of all and the steps of the longest.", "run_times": ["rough r²SCAN relaxations of a search, in our DFT code, 25 runs (180 atoms): 467 to 3,178 s each on 4 vCPUs (AMD EPYC, Intel Xeon).", "rough r²SCAN bands, with their saddles and descents, in our DFT code, 45 runs (180 atoms): 225 to 5,235 s each on 4 vCPUs (AMD EPYC, Intel Xeon).", "r²SCAN saddle search and single point, in our DFT code, 4 runs (180 atoms): 294 to 899 s each on 8 vCPUs (AMD EPYC, Intel Xeon).", "HSE06 saddle search and single point, in our DFT code, 4 runs (180 atoms): 30 to 74 s each on one H100.", "a rough r²SCAN saddle and its descents, in our DFT code (180 atoms): 2,949 s on 4 vCPUs (Intel Xeon).", "rough r²SCAN bands, with their saddles and descents, in our DFT code, 2 runs (180 atoms): 152 to 457 s each on 8 vCPUs (AMD EPYC, AMD EPYC 9755).", "single points in HSE06, DD-PBE0, HISS, with the search for lower states, in our DFT code, 6 runs (180 atoms): 40 to 130 s each on one H100.", "r²SCAN relaxation and single point, in our DFT code, 3 runs (180 atoms): 268 to 830 s each on 8 vCPUs (AMD EPYC, Intel Xeon).", "HSE06 relaxation and single point, in our DFT code, 3 runs (180 atoms): 24 to 30 s each on one H100.", "the whole cell's rough r²SCAN force constants, by finite differences, in our DFT code, 4 runs (180 atoms): 211 to 281 s each on one H100."]}